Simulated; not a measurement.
{"formula": "Cm4Rh3Cu", "space_group": "Pmm2", "property": "magnetic ground state among collinear orders", "method": {"name": "r²SCAN", "program": "dft", "known_error": "On compounds of Ce, Yb and the actinides in our tests, it told rightly whether a magnet has a net moment or is an antiferromagnet in 29 of 41, and gave moments to 30 of 43 that have no magnetic order."}, "notes": ["The moments are spins alone, and a site's is that within a sphere whose radius is about 0.4 of its atom's shortest bond.", "A label such as Cm1 counts that element's sites, in the structure's order.", "The values with spin–orbit coupling rest on a further run, with no atom moved and the spins started along c. All the others leave it out.", "Nearly all the compounds of Cm from which the hull is built are copies of like elements' compounds, so a missing competing phase is likelier than usual.", "r²SCAN can choose the wrong magnetic order in a metal."], "caution": "Some of these results are doubtful; see the notes after them.", "structure": {"cell": {"a": 3.878, "b": 4.199, "c": 10.71}, "sites": [["Cm", "1a", 0, 0, 0], ["Cm", "1b", 0, 0.5, 0.2835], ["Cm", "1c", 0.5, 0, 0.5012], ["Cm", "1d", 0.5, 0.5, 0.7742], ["Rh", "1a", 0, 0, 0.7355], ["Rh", "1b", 0, 0.5, 0.55], ["Rh", "1c", 0.5, 0, 0.2148], ["Cu", "1d", 0.5, 0.5, 0.0674]], "relaxed_in": "r²SCAN", "starting_structure": "a guess, made by putting other elements into another crystal's structure, with its cell estimated from like compounds, by learned potentials and a fit to DFT's volumes"}, "values": {"magnetic_order": "antiferromagnetic", "kind_of_order_is_decided_in_this_method": true, "net_moment_μB_per_formula_unit": 0.0, "site_moments_μB": {"Cm1": [6.79, -6.79], "Cm2": [6.77, -6.77], "Cm3": [6.78, -6.78], "Cm4": [6.77, -6.77], "Rh1": [0.04, -0.04], "Rh2": [0.04, -0.04]}, "with_spin_orbit": {"sizes_of_spin_moments_μB": {"Cm": 6.6}}, "without_it_on_the_same_k_points": {"sizes_of_spin_moments_μB": {"Cm": 6.78}}, "list_of_orders": [{"order": "the ground state's order (spins opposed in all of the Cm3–Cm4 pairs at 3.61 Å, half of the Cm2–Cm3 pairs at 3.69 Å and all of the Cm1–Cm2 pairs at 3.69 Å)", "energy_meV_per_magnetic_atom": -15.1}, {"order": "spins opposed in half of the Cm3–Cm4 pairs at 3.61 Å, half of the Cm2–Cm3 pairs at 3.69 Å and half of the Cm1–Cm2 pairs at 3.69 Å", "energy_meV_per_magnetic_atom": -13.7}, {"order": "spins opposed in all of the Cm3–Cm4 pairs at 3.61 Å, all of the Cm2–Cm3 pairs at 3.69 Å and all of the Cm1–Cm2 pairs at 3.69 Å", "energy_meV_per_magnetic_atom": -8.8}, {"order": "parallel spins", "energy_meV_per_magnetic_atom": 0}]}, "ground_state": {"method": "r²SCAN", "program": "dft", "energy_above_hull_meV_per_atom": 9}, "notes_on_the_results": {"notes": ["By their coarse meshes of k-points, the list's energies can be several meV off.", "One compound that might be among its lowest competing phases, Cm₃₁Rh₂₀ (structure by analogy, space group I4/mcm, with 102 atoms in its primitive cell), went uncalculated, so the energy above the hull may be too low.", "Spins are opposed in all of the Cm3–Cm4 pairs at 3.60 Å and in half of the Cm2–Cm3 pairs at 3.69 Å. The spins form (120) layers 0.9 Å apart, two up and two down.", "This is the lowest state found from 29 collinear starts. The list's distances and energies, per Cm, are from rougher runs with fewer k-points, on the structure relaxed from parallel spins. With the two compared states relaxed and with the full k-points, this state lies 16.5 meV per Cm below parallel spins. The list leaves out further states, from −8.1 up.", "In its magnetic order, a distortion shifts atoms by up to 0.02 Å, which is averaged out in the structure that is given."]}}